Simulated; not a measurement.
{"series": "A film of polar (Pca2₁) Hf₀.₅Zr₀.₅O₂ (001), 8 cation planes thick, at the polar bulk's lattice, between Cr(110) electrodes, polarised upwards, with one O moved from the film's outermost layer into the electrode", "what_changes": "the defect's depth, from the bottom", "about": "These values are gathered from the members' own records, and the series may have further members that aren't given here. A pair of members is compared in the methods that have both. The methods disagree on it if two put it in opposite orders, each by more than any stated margin, and it's otherwise too close to tell if one is within that margin. Signs are counted likewise. A percentage is null where the mean size is within the margin. Agreement between methods doesn't show that they're right.", "quantities": [{"quantity": "the energy to make the defect, in eV", "methods_and_checks": ["Each is a shorted, periodic stack at 0 K, relaxed in r²SCAN+rVV10 in VASP from one domain, with interfaces that the learned potential PET-MAD proposed. The other methods are single points on that structure. The electrodes are strained onto the film, by amounts and in cells that can differ between members. An alloy is one ordered arrangement. A stack with an electrode of pure Fe, Co or Ni has collinear spin, and any other has no spin, even if it's magnetic. A defect can trade electrons with the electrodes, and a charged one is then a sheet of charge, which can cost more than a dilute one would. Against measurements of which electrode takes more oxygen from Hf₀.₅Zr₀.₅O₂, three of four pairs are in the right order, which just misses our mark. TiN rightly comes before RuO₂, Mo and Pt, but W wrongly comes after Pt, by 0.3 eV (9%). Faces of nearly the same energy can have very different barriers, and the search can miss a lower one. Between HfO₂, Hf₀.₅Zr₀.₅O₂ and ZrO₂ on one electrode, beyond the usual shift between those films, 30% of the barriers differed by over 0.25 eV (14% of their mean), and the worst by 2.5 eV, which can reverse the change on switching. So such a difference may come from the face that was found, and not from the film or electrode."], "members": [{"member": "at the bottom face", "note": "There is one in 79 Å², and the emptied site is -1.4 Å above the bottom cation plane and the atom is -3.4 Å above the bottom cation plane.", "r²SCAN+rVV10": 3.04, "PBEsol": 2.76, "LDA": 2.63, "RPBE": 2.99}, {"member": "at the top face", "note": "There is one in 79 Å², and the emptied site is 18.1 Å above the bottom cation plane and the atom is 20.8 Å above the bottom cation plane.", "r²SCAN+rVV10": 2.96, "PBEsol": 2.65, "LDA": 2.48, "RPBE": 2.98}], "agreement": {"margin": 0.05, "all methods": {"on_each_member's_sign": {"agree": 2, "disagree": 0}, "on_each_pair's_order": {"agree": 0, "disagree": 0, "too_close_to_tell": 1}}, "PBEsol against r²SCAN+rVV10": {"on_each_member's_sign": {"agree": 2, "disagree": 0}, "on_each_pair's_order": {"agree": 1, "disagree": 0}, "mean_difference": -0.295, "mean_absolute_difference_as_percent_of_the_mean_size": 9.8, "mean_absolute_difference_in_changes_between_members_as_percent_of_their_mean_size": 37.5}, "LDA against r²SCAN+rVV10": {"on_each_member's_sign": {"agree": 2, "disagree": 0}, "on_each_pair's_order": {"agree": 1, "disagree": 0}, "mean_difference": -0.445, "mean_absolute_difference_as_percent_of_the_mean_size": 14.8, "mean_absolute_difference_in_changes_between_members_as_percent_of_their_mean_size": 87.5}, "RPBE against r²SCAN+rVV10": {"on_each_member's_sign": {"agree": 2, "disagree": 0}, "on_each_pair's_order": {"agree": 0, "disagree": 0, "too_close_to_tell": 1}, "mean_difference": -0.015, "mean_absolute_difference_as_percent_of_the_mean_size": 1.2, "mean_absolute_difference_in_changes_between_members_as_percent_of_their_mean_size": 87.5}}}]}